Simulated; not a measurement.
{"material": "Pnma Sb₂S₃(101) on I4₁/amd In₂S₃(001)", "family": "junctions of semiconductors and insulators", "design": {"substrate": "In2S3", "film": "Sb2S3", "fit": 1}, "method": "One abrupt interface between two stoichiometric slabs in vacuum, at 0 K, with the film strained to the substrate. Indices are on the axes of each space group's standard setting. Each crystal was relaxed beforehand in r²SCAN+rVV10 in VASP. The learned potential PET-MAD ranked its faces and endings, and with D3 chose the arrangement, and but for magnetic metals and some other magnets set the film's thinning and inner displacements and each slab's far face, which DFT holds as they are. r²SCAN+rVV10 in our DFT code (PAW, 480 eV, dipole correction) relaxed up to 6 Å on each side of the interface, and the same atoms of each slab alone, for up to three pairs of endings. The values are those of the pair with the highest work of separation less the cost of its two cuts, which is the potential's less what the bare slabs gain in DFT. Band edges are those of the unstrained bulk crystals in HSE06, plus any spin–orbit shift from r²SCAN in VASP, lined up by the atoms' potentials in each slab's middle, and followed to the interface along any field there.", "check_against_measurements": {"summary": "The valence offsets were compared with published measurements on 103 pairs, whatever face was measured, and the conduction offsets on 40, many of them derived from measured gaps. They were 0.91 and 0.93 eV off (root mean square). Half of the valence offsets were within 0.38 eV, but 19 missed by over 1 eV, and the worst by 3.9 eV. Sorted afterwards, those with a face that is said to be made neutral by a partly filled plane, or with a warning of a field, did no better than predicting no change, and those with a gap of over 6 eV were about 1.2 eV off. The work and the dipole are unchecked. About a fifth of the library was added after this comparison: most of its magnets, ordered alloys and semimetals, every crystal of over 24 atoms, and those with Pr, Nd or a noble gas.", "properties": {"valence offset": {"bar": "missed, with a mean error in a change of 0.92 eV, against a bar of 0.35 and 1.76 for predicting no change", "least_change_taken_as_resolved": "0.95 eV"}, "conduction offset": {"bar": "missed, with a mean error in a change of 0.70 eV, against a bar of 0.35 and 1.42 for predicting no change", "least_change_taken_as_resolved": "0.95 eV"}}}, "known_limit": "Our DFT code often warns that a k-mesh, which is shifted off Γ, lacks the crystal's symmetry. For 107 bulk crystals with that warning, the HSE06 gaps were within 0.1 eV of VASP's. Its effect on the slabs is untested.", "warnings": ["Only those faces of In₂S₃ that have small cells were tried, so it may have one of lower energy.", "Nothing tests how far the two crystals would react in time, or whether this interface could be grown. Other faces, endings or oxygen contents can give very different values."], "caution": "Some of these results are doubtful; see the notes after them.", "substrate": {"formula": "In2S3", "space_group": "I4_1/amd", "lattice_lengths_A": [7.643, 7.643, 32.488], "face": "(001)", "cells_in_the_ending": 1, "outer_planes_before_relaxing": "In₂S₄, In at 1.3 Å, In₂S₄ at 2.8 Å", "on_the_relaxed_bare_face": "each element's outermost atom lies at a depth of 0.0 Å for S and 0.6 Å for In", "hse06_gap_eV": 1.93, "r2scan_rvv10_gap_without_spin_orbit_coupling_eV": 1.45, "spin_orbit_coupling_included": true, "bare_ionisation_energy_eV": 6.74, "bare_electron_affinity_eV": 4.81}, "film": {"formula": "Sb2S3", "space_group": "Pnma", "lattice_lengths_A": [11.443, 3.839, 11.22], "face": "(101)", "cells_in_the_ending": 1, "outer_planes_before_relaxing": "S, S at 1.3 Å, Sb at 1.7 Å, SbS at 2.1 Å", "on_the_relaxed_bare_face": "each element's outermost atom lies at a depth of 0.0 Å for S and 1.6 Å for Sb", "note": "The lattice lengths are the unstrained crystal's, and the bare levels the strained film's.", "hse06_gap_eV": 1.78, "r2scan_rvv10_gap_without_spin_orbit_coupling_eV": 1.47, "spin_orbit_coupling_included": true, "bare_ionisation_energy_eV": 6.22, "bare_electron_affinity_eV": 4.44}, "fit": "2 cells of Sb₂S₃(101) on 2 of In₂S₃(001), with [010] along [010], in 116.8 Å² and 240 atoms; the film is strained by −0.5% and −4.6% in the plane and +1.8% along its normal", "values": {"valence_offset_eV": 0.43, "conduction_offset_eV": 0.28, "work_of_separation_J_per_m2": 0.34, "shortest_distance_across_A": 2.56, "interface_dipole_eV": -0.09, "alignment": "staggered (type II), with the lower conduction edge in In₂S₃ and the higher valence edge in Sb₂S₃"}, "standard_errors": {}, "definitions": {"valence_offset_eV": "The film's valence edge less the substrate's.", "conduction_offset_eV": "The film's conduction edge less the substrate's.", "work_of_separation_J_per_m2": "The energy to part the interface into two relaxed slabs, with the film still strained.", "shortest_distance_across_A": "The shortest distance between an atom of the substrate and one of the film.", "interface_dipole_eV": "How far joining raises the film's levels against the substrate's, from where a common vacuum level puts them."}, "search": ["the learned potential PET-MAD, with D3's dispersion, relaxed 32 placings, and has a work of separation of 0.32 J/m² for this one", "In₂S₃ ends, before relaxing and in one cell of its face, in In₂S₄, In at 1.3 Å, In₂S₄ at 2.8 Å", "Sb₂S₃ ends, before relaxing and in one cell of its face, in S, S at 1.3 Å, Sb at 1.7 Å, SbS at 2.1 Å"], "other_endings": [], "bonding": "shortest distance across 2.56 Å (Sb–S, the film's atom first); contacts within 1.17 times their covalent radii and 0.7 Å of both atoms' shortest: Sb–S 0.9 per nm² at 2.56 Å, S–In 2.6 per nm² at 2.56–2.77 Å", "structure": {"cell_A": [[7.643, 0.0, 0.0], [0.0, 15.285, 0.0], [0.0, 0.0, 64.0]], "symbols": "S S In In S S In S S In In S S In S S In In S S S S In In S S In S S In In S S In S S In In S S S S In In S S In S S In In S S In S S In In S S S S In In S S In S S In In S S In S S In In S S S S In In S S In S S In In S S In S S In In S S S S In In S S In S S In In S S In S S In In S S S S Sb S Sb Sb S Sb S S S S Sb S Sb Sb S Sb S S S S Sb S Sb Sb S Sb S S S S Sb S Sb Sb S Sb S S S S Sb S Sb Sb S Sb S S S S Sb S Sb Sb S Sb S S S S Sb S Sb Sb S Sb S S S S Sb S Sb Sb S Sb S S S S Sb S Sb Sb S Sb S S S S Sb S Sb Sb S Sb S S S S Sb S Sb Sb S Sb S S S S Sb S Sb Sb S Sb S S", "substrate_atoms": 120, "positions_from_the_learned_potential_A": [[2.12, 3.82, 7.61], [5.52, 3.82, 7.61], [3.82, 5.73, 8.17], [3.82, 1.91, 8.17], [5.58, 15.29, 8.05], [2.06, 15.28, 8.05], [7.64, 3.82, 8.94], [3.82, 5.84, 10.7], [3.82, 1.8, 10.7], [5.81, 0.0, 10.58], [1.83, 15.29, 10.58], [0.0, 1.9, 10.59], [7.64, 5.74, 10.59], [3.82, 3.82, 12.08], [5.8, 0.0, 13.14], [1.84, 0.0, 13.14], [0.0, 1.76, 13.28], [0.0, 5.88, 13.28], [1.74, 3.82, 13.42], [5.9, 3.82, 13.42], [7.64, 2.08, 15.9], [7.64, 5.56, 15.9], [2.06, 3.82, 16.04], [5.58, 3.82, 16.04], [3.82, 5.66, 16.17], [3.82, 1.98, 16.17], [0.0, 0.0, 17.24], [1.96, 3.82, 18.69], [5.68, 3.82, 18.69], [3.82, 5.73, 18.72], [3.82, 1.91, 18.72], [5.68, 7.64, 18.75], [1.96, 7.64, 18.75], [0.0, 3.82, 20.2], [3.82, 5.8, 21.27], [3.82, 1.84, 21.27], [5.58, 0.0, 21.4], [2.06, 0.0, 21.4], [0.0, 1.74, 21.54], [0.0, 5.9, 21.54], [5.9, 7.64, 24.02], [1.74, 7.64, 24.02], [7.64, 2.06, 24.16], [7.64, 5.58, 24.16], [1.84, 3.82, 24.29], [5.8, 3.82, 24.29], [3.82, 15.28, 25.38], [7.62, 1.95, 26.82], [7.64, 5.71, 26.8], [1.87, 3.83, 26.81], [5.75, 3.8, 26.82], [3.83, 5.67, 26.68], [3.77, 1.98, 26.86], [0.09, 7.64, 28.38], [2.0, 3.95, 29.32], [5.62, 3.93, 29.35], [3.84, 5.75, 29.18], [3.8, 2.11, 29.5], [5.35, 0.01, 29.64], [1.83, 0.02, 29.75], [2.12, 11.47, 7.61], [5.52, 11.46, 7.61], [3.82, 13.37, 8.17], [3.82, 9.55, 8.17], [5.58, 7.64, 8.05], [2.06, 7.64, 8.05], [7.64, 11.46, 8.94], [3.82, 13.48, 10.7], [3.82, 9.45, 10.7], [5.81, 7.64, 10.58], [1.83, 7.64, 10.58], [0.0, 9.54, 10.59], [7.64, 13.39, 10.59], [3.82, 11.46, 12.08], [5.8, 7.64, 13.14], [1.84, 7.64, 13.14], [0.0, 9.41, 13.28], [0.0, 13.52, 13.28], [1.74, 11.46, 13.42], [5.9, 11.46, 13.42], [7.64, 9.72, 15.9], [7.64, 13.21, 15.9], [2.06, 11.46, 16.04], [5.58, 11.46, 16.04], [3.82, 13.3, 16.17], [3.82, 9.62, 16.17], [0.0, 7.64, 17.24], [1.96, 11.46, 18.69], [5.68, 11.46, 18.69], [3.82, 13.37, 18.72], [3.82, 9.55, 18.72], [5.68, 15.29, 18.75], [1.96, 15.29, 18.75], [0.0, 11.46, 20.2], [3.82, 13.44, 21.27], [3.82, 9.48, 21.27], [5.58, 7.64, 21.4], [2.06, 7.64, 21.4], [0.0, 9.38, 21.54], [0.0, 13.54, 21.54], [5.9, 15.29, 24.02], [1.74, 15.29, 24.02], [7.64, 9.7, 24.16], [7.64, 13.23, 24.16], [1.84, 11.46, 24.29], [5.8, 11.46, 24.29], [3.82, 7.74, 25.33], [0.06, 9.6, 26.84], [0.03, 13.32, 26.82], [1.95, 11.44, 26.86], [5.78, 11.47, 26.84], [3.82, 13.31, 26.87], [3.87, 9.61, 26.9], [7.42, 15.27, 28.33], [2.11, 11.43, 29.44], [5.78, 11.46, 29.38], [3.91, 13.21, 29.53], [3.98, 9.65, 29.57], [5.65, 7.6, 29.76], [2.18, 7.64, 29.78], [0.55, 10.69, 56.39], [6.28, 13.47, 55.02], [6.28, 10.98, 54.81], [6.28, 1.51, 54.87], [0.54, 3.08, 54.42], [0.55, 14.25, 53.31], [6.28, 5.26, 53.28], [0.54, 7.25, 52.74], [0.55, 12.01, 52.36], [6.28, 8.85, 51.87], [0.55, 2.56, 51.98], [6.28, 14.77, 51.21], [6.27, 4.2, 51.06], [0.54, 6.18, 50.53], [6.28, 12.44, 50.4], [6.28, 8.34, 49.39], [0.54, 9.99, 49.22], [0.54, 0.37, 48.94], [0.55, 13.16, 48.64], [0.54, 3.33, 48.26], [6.27, 0.39, 47.25], [6.28, 5.83, 46.86], [6.28, 3.33, 46.57], [6.28, 8.99, 46.3], [0.55, 10.65, 46.14], [0.54, 6.53, 45.13], [6.28, 12.72, 45.05], [0.54, 14.73, 44.59], [0.54, 4.24, 44.28], [6.28, 1.07, 43.73], [0.55, 10.13, 43.64], [6.27, 6.96, 43.06], [6.28, 11.75, 42.77], [0.54, 13.76, 42.31], [6.28, 4.66, 42.22], [6.28, 0.55, 41.23], [0.54, 2.2, 41.06], [0.54, 7.86, 40.78], [0.55, 5.36, 40.48], [0.54, 10.82, 40.1], [6.27, 7.88, 39.09], [6.28, 13.32, 38.71], [6.28, 10.82, 38.41], [6.28, 1.2, 38.14], [0.55, 2.85, 37.98], [0.59, 14.08, 36.97], [6.24, 5.06, 36.82], [0.47, 7.06, 36.24], [0.54, 11.74, 36.02], [6.17, 8.72, 35.3], [0.5, 2.35, 35.49], [6.35, 14.46, 35.09], [6.27, 4.0, 34.6], [0.47, 6.02, 34.0], [6.35, 12.16, 34.27], [6.17, 8.1, 32.81], [0.4, 9.69, 32.37], [1.26, 0.24, 32.23], [0.41, 13.09, 32.3], [6.93, 1.69, 32.06], [4.37, 10.69, 56.39], [2.46, 13.47, 55.02], [2.46, 10.98, 54.81], [2.45, 1.51, 54.87], [4.36, 3.08, 54.42], [4.37, 14.25, 53.31], [2.46, 5.26, 53.28], [4.36, 7.25, 52.74], [4.37, 12.01, 52.36], [2.45, 8.85, 51.87], [4.37, 2.56, 51.98], [2.46, 14.77, 51.21], [2.45, 4.2, 51.06], [4.36, 6.18, 50.53], [2.46, 12.44, 50.4], [2.46, 8.34, 49.39], [4.36, 9.99, 49.22], [4.36, 0.37, 48.94], [4.37, 13.16, 48.64], [4.37, 3.33, 48.26], [2.45, 0.39, 47.25], [2.46, 5.83, 46.86], [2.46, 3.33, 46.57], [2.46, 8.99, 46.3], [4.37, 10.65, 46.14], [4.36, 6.53, 45.13], [2.46, 12.72, 45.05], [4.36, 14.73, 44.59], [4.36, 4.24, 44.28], [2.45, 1.07, 43.73], [4.37, 10.13, 43.64], [2.45, 6.96, 43.06], [2.46, 11.75, 42.77], [4.36, 13.76, 42.31], [2.46, 4.66, 42.22], [2.46, 0.55, 41.23], [4.36, 2.2, 41.06], [4.36, 7.86, 40.78], [4.37, 5.36, 40.48], [4.37, 10.82, 40.1], [2.45, 7.88, 39.09], [2.46, 13.32, 38.71], [2.46, 10.82, 38.41], [2.46, 1.2, 38.14], [4.37, 2.85, 37.98], [4.39, 14.04, 36.99], [2.38, 5.09, 36.82], [4.29, 7.07, 36.21], [4.4, 11.72, 36.15], [2.39, 8.71, 35.33], [4.33, 2.4, 35.48], [2.47, 14.52, 35.01], [2.41, 4.01, 34.59], [4.29, 5.96, 34.01], [2.41, 12.41, 33.75], [2.28, 8.1, 32.86], [4.19, 9.74, 32.32], [4.88, 0.62, 33.08], [4.15, 13.46, 32.16], [3.46, 2.35, 32.02]], "relaxed_positions_A": [[2.12, 3.82, 7.61], [5.52, 3.82, 7.61], [3.82, 5.73, 8.17], [3.82, 1.91, 8.17], [5.58, 15.29, 8.05], [2.06, 15.28, 8.05], [7.64, 3.82, 8.94], [3.82, 5.84, 10.7], [3.82, 1.8, 10.7], [5.81, 0.0, 10.58], [1.83, 15.29, 10.58], [0.0, 1.9, 10.59], [7.64, 5.74, 10.59], [3.82, 3.82, 12.08], [5.8, 0.0, 13.14], [1.84, 0.0, 13.14], [0.0, 1.76, 13.28], [0.0, 5.88, 13.28], [1.74, 3.82, 13.42], [5.9, 3.82, 13.42], [7.64, 2.08, 15.9], [7.64, 5.56, 15.9], [2.06, 3.82, 16.04], [5.58, 3.82, 16.04], [3.82, 5.66, 16.17], [3.82, 1.98, 16.17], [0.0, 0.0, 17.24], [1.96, 3.82, 18.69], [5.68, 3.82, 18.69], [3.82, 5.73, 18.72], [3.82, 1.91, 18.72], [5.68, 7.64, 18.75], [1.96, 7.64, 18.75], [0.0, 3.82, 20.2], [3.82, 5.8, 21.27], [3.82, 1.84, 21.27], [5.58, 0.0, 21.4], [2.06, 0.0, 21.4], [0.0, 1.74, 21.54], [0.0, 5.9, 21.54], [5.9, 7.64, 24.02], [1.74, 7.64, 24.02], [7.64, 2.06, 24.16], [7.64, 5.58, 24.16], [1.84, 3.82, 24.29], [5.8, 3.82, 24.29], [3.82, 15.28, 25.38], [7.62, 1.95, 26.82], [7.64, 5.72, 26.8], [1.86, 3.83, 26.82], [5.75, 3.8, 26.82], [3.82, 5.68, 26.69], [3.78, 1.98, 26.87], [0.09, 7.64, 28.39], [2.0, 3.94, 29.33], [5.63, 3.92, 29.35], [3.84, 5.75, 29.2], [3.81, 2.12, 29.5], [5.36, 0.02, 29.66], [1.85, 0.05, 29.76], [2.12, 11.47, 7.61], [5.52, 11.46, 7.61], [3.82, 13.37, 8.17], [3.82, 9.55, 8.17], [5.58, 7.64, 8.05], [2.06, 7.64, 8.05], [7.64, 11.46, 8.94], [3.82, 13.48, 10.7], [3.82, 9.45, 10.7], [5.81, 7.64, 10.58], [1.83, 7.64, 10.58], [0.0, 9.54, 10.59], [7.64, 13.39, 10.59], [3.82, 11.46, 12.08], [5.8, 7.64, 13.14], [1.84, 7.64, 13.14], [0.0, 9.41, 13.28], [0.0, 13.52, 13.28], [1.74, 11.46, 13.42], [5.9, 11.46, 13.42], [7.64, 9.72, 15.9], [7.64, 13.21, 15.9], [2.06, 11.46, 16.04], [5.58, 11.46, 16.04], [3.82, 13.3, 16.17], [3.82, 9.62, 16.17], [0.0, 7.64, 17.24], [1.96, 11.46, 18.69], [5.68, 11.46, 18.69], [3.82, 13.37, 18.72], [3.82, 9.55, 18.72], [5.68, 15.29, 18.75], [1.96, 15.29, 18.75], [0.0, 11.46, 20.2], [3.82, 13.44, 21.27], [3.82, 9.48, 21.27], [5.58, 7.64, 21.4], [2.06, 7.64, 21.4], [0.0, 9.38, 21.54], [0.0, 13.54, 21.54], [5.9, 15.29, 24.02], [1.74, 15.29, 24.02], [7.64, 9.7, 24.16], [7.64, 13.23, 24.16], [1.84, 11.46, 24.29], [5.8, 11.46, 24.29], [3.82, 7.73, 25.33], [0.05, 9.59, 26.83], [0.03, 13.33, 26.82], [1.94, 11.44, 26.86], [5.78, 11.48, 26.84], [3.81, 13.31, 26.88], [3.87, 9.62, 26.9], [7.43, 15.28, 28.35], [2.11, 11.44, 29.44], [5.77, 11.46, 29.38], [3.91, 13.21, 29.54], [3.97, 9.65, 29.56], [5.64, 7.61, 29.76], [2.19, 7.65, 29.78], [0.53, 10.65, 56.42], [6.26, 13.43, 55.04], [6.26, 10.94, 54.84], [6.26, 1.47, 54.9], [0.52, 3.04, 54.45], [0.53, 14.21, 53.34], [6.26, 5.22, 53.31], [0.52, 7.2, 52.77], [0.53, 11.96, 52.39], [6.26, 8.81, 51.9], [0.53, 2.51, 52.01], [6.26, 14.72, 51.24], [6.26, 4.16, 51.09], [0.53, 6.14, 50.56], [6.26, 12.4, 50.42], [6.26, 8.3, 49.41], [0.52, 9.95, 49.25], [0.52, 0.33, 48.97], [0.53, 13.11, 48.67], [0.53, 3.28, 48.29], [6.26, 0.35, 47.28], [6.26, 5.79, 46.89], [6.26, 3.28, 46.6], [6.26, 8.95, 46.33], [0.53, 10.6, 46.17], [0.52, 6.49, 45.16], [6.26, 12.67, 45.08], [0.52, 14.69, 44.62], [0.53, 4.19, 44.31], [6.26, 1.03, 43.76], [0.53, 10.08, 43.67], [6.26, 6.92, 43.09], [6.26, 11.7, 42.8], [0.52, 13.71, 42.34], [6.26, 4.62, 42.25], [6.26, 0.5, 41.26], [0.52, 2.15, 41.09], [0.52, 7.82, 40.81], [0.53, 5.32, 40.51], [0.53, 10.78, 40.13], [6.26, 7.84, 39.12], [6.26, 13.28, 38.73], [6.26, 10.78, 38.44], [6.26, 1.16, 38.17], [0.53, 2.81, 38.01], [0.6, 14.06, 36.97], [6.23, 5.05, 36.83], [0.47, 7.04, 36.24], [0.54, 11.72, 36.05], [6.17, 8.71, 35.28], [0.49, 2.33, 35.53], [6.33, 14.43, 35.11], [6.27, 3.97, 34.61], [0.46, 5.99, 34.01], [6.32, 12.12, 34.34], [6.17, 8.11, 32.79], [0.41, 9.71, 32.38], [1.27, 0.24, 32.24], [0.41, 13.13, 32.3], [6.95, 1.72, 32.09], [4.35, 10.65, 56.42], [2.44, 13.43, 55.04], [2.44, 10.94, 54.84], [2.44, 1.47, 54.9], [4.35, 3.04, 54.45], [4.35, 14.21, 53.34], [2.44, 5.22, 53.31], [4.34, 7.2, 52.77], [4.35, 11.96, 52.39], [2.44, 8.81, 51.9], [4.35, 2.51, 52.01], [2.44, 14.72, 51.24], [2.43, 4.16, 51.09], [4.35, 6.14, 50.56], [2.44, 12.4, 50.42], [2.44, 8.3, 49.41], [4.34, 9.95, 49.25], [4.35, 0.33, 48.97], [4.35, 13.11, 48.67], [4.35, 3.28, 48.29], [2.43, 0.35, 47.28], [2.44, 5.79, 46.89], [2.44, 3.28, 46.6], [2.44, 8.95, 46.33], [4.35, 10.6, 46.17], [4.34, 6.49, 45.16], [2.44, 12.67, 45.08], [4.35, 14.69, 44.62], [4.35, 4.19, 44.31], [2.44, 1.03, 43.76], [4.35, 10.08, 43.67], [2.44, 6.92, 43.09], [2.44, 11.7, 42.8], [4.35, 13.71, 42.34], [2.44, 4.62, 42.25], [2.44, 0.5, 41.26], [4.34, 2.15, 41.09], [4.35, 7.82, 40.81], [4.35, 5.32, 40.51], [4.35, 10.78, 40.13], [2.43, 7.84, 39.12], [2.44, 13.28, 38.73], [2.44, 10.78, 38.44], [2.44, 1.16, 38.17], [4.35, 2.81, 38.01], [4.4, 14.02, 37.02], [2.38, 5.07, 36.84], [4.28, 7.07, 36.22], [4.38, 11.71, 36.14], [2.38, 8.7, 35.33], [4.32, 2.36, 35.51], [2.45, 14.51, 35.03], [2.41, 3.99, 34.61], [4.29, 5.94, 34.03], [2.4, 12.42, 33.71], [2.28, 8.11, 32.85], [4.2, 9.74, 32.32], [4.89, 0.67, 33.07], [4.16, 13.46, 32.18], [3.51, 2.4, 32.03]], "largest_force_eV_per_A": 0.035}, "notes_on_the_results": {"warnings": ["The joined cell has rearranged, moving an atom of S in Sb₂S₃ by 2.8 Å, and another search could end elsewhere."]}, "run_times": ["structure search with the learned potential PET-MAD and D3 (240 atoms): 864 s on 16 vCPUs (AMD EPYC).", "r²SCAN+rVV10 potentials and edges of a bulk crystal in our DFT code, 2 runs (20 to 40 atoms): 6 to 16 s each on 16 vCPUs (AMD EPYC).", "HSE06 band edges of a bulk crystal in our DFT code (40 atoms): 16 s on 60 vCPUs (AMD EPYC).", "HSE06 band edges of a bulk crystal in our DFT code (20 atoms): 18 s on 16 vCPUs (AMD EPYC).", "r²SCAN+rVV10 relaxation of a slab in our DFT code, 3 runs (120 to 240 atoms): 179 to 821 s each on 16 vCPUs (Intel Xeon).", "r²SCAN+rVV10 single point of a slab in our DFT code (240 atoms): 534 s on 60 vCPUs (Intel Xeon).", "r²SCAN+rVV10 single point of a slab in our DFT code, 2 runs (120 atoms): 63 to 222 s each on 16 vCPUs (AMD EPYC, Intel Xeon)."]}